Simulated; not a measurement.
{"formula": "CrP4", "space_group": "C2/c", "property": "magnetic ground state among collinear orders", "method": {"name": "r²SCAN", "program": "dft", "known_error": "On metals of V to Ni other than oxides and halides in our tests, it told rightly whether a magnet has a net moment or is an antiferromagnet in 82 of 96, made strong magnets' net moments 14% too large on average, and gave moments to 13 of 22 that have no magnetic order. Its competing phases and elements may have used any of our builds. Put on one zero, their energies agreed within 0.13 meV per atom in nine of ten, but about one magnetic run in fifty ended in another state."}, "notes": ["The moments are spins alone, and a site's is that within a sphere whose radius is about 0.4 of its atom's shortest bond.", "A label such as Cr2 counts that element's sites, in the structure's order.", "Moments that are too large can reverse the polarisation's sign, as they do in iron.", "In our tests r²SCAN made most magnetic metals' net moments too large, a few by over half. A weak moment can be several times too large, and even a large one may not be real."], "caution": "Some of these results are doubtful; see the notes after them.", "structure": {"cell": {"a": 5.191, "b": 10.821, "c": 16.849, "beta": 95.53}, "sites": [["Cr", "4e", 0, 0.0235, 0.25], ["Cr", "8f", 0.1622, 0.1668, 0.0884], ["P", "8f", 0.0359, 0.4819, 0.9342], ["P", "8f", 0.055, 0.1739, 0.9472], ["P", "8f", 0.1273, 0.0074, 0.3894], ["P", "8f", 0.1423, 0.3213, 0.3999], ["P", "8f", 0.2052, 0.3212, 0.7722], ["P", "8f", 0.2065, 0.3666, 0.2732]], "relaxed_in": "r²SCAN", "starting_structure": "a guess, made by putting other elements into another crystal's structure, and relaxing or resizing it with learned potentials"}, "values": {"magnetic_order": "ferrimagnetic", "kind_of_order_is_decided_in_this_method": true, "net_moment_μB_per_formula_unit": 0.48, "magnetisation_T": 0.071, "site_moments_μB": {"Cr2": 1.71, "Cr1": -1.74, "P2": -0.05, "P4": -0.04, "P1": -0.05}, "spin_polarisation_at_fermi_level_percent": -66, "list_of_orders": [{"order": "spins opposed in all of the Cr1–Cr2 pairs at 3.26 Å, all of the Cr2–Cr2 pairs at 3.33 Å, none of the Cr1–Cr2 pairs at 3.58 Å and none of the Cr2–Cr2 pairs at 4.90 Å", "energy_meV_per_magnetic_atom": -67}, {"order": "spins opposed in all of the Cr1–Cr2 pairs at 3.26 Å, none of the Cr2–Cr2 pairs at 3.33 Å, none of the Cr1–Cr2 pairs at 3.58 Å and none of the Cr2–Cr2 pairs at 4.90 Å", "energy_meV_per_magnetic_atom": -52}, {"order": "the ground state's order (spins opposed in all of the Cr1–Cr2 pairs at 3.26 Å, none of the Cr2–Cr2 pairs at 3.33 Å, all of the Cr1–Cr2 pairs at 3.58 Å and none of the Cr2–Cr2 pairs at 4.90 Å)", "energy_meV_per_magnetic_atom": -51}, {"order": "parallel spins", "energy_meV_per_magnetic_atom": 0}]}, "ground_state": {"method": "r²SCAN", "program": "dft", "energy_above_hull_meV_per_atom": 0}, "notes_on_the_results": {"notes": ["By their coarse meshes of k-points, the list's energies can be several meV off.", "The polarisation is averaged over about 0.1 eV, and is negative since it favours the minority spin.", "The crystal's relaxation began in space group P-1 with 30 atoms in the primitive cell, and ended within 0.03 Å of the higher symmetry of space group C2/c.", "Spins are opposed in all of the Cr1–Cr2 pairs at 3.31 Å and in none of the Cr2–Cr2 pairs at 3.67 Å.", "This is the lowest state found from 68 collinear starts. The list's distances and energies, per Cr, are from rougher runs with fewer k-points, on one structure from earlier in the search, far from the final one. With the two compared states relaxed and with the full k-points, this state lies 23 meV per Cr below parallel spins. The order that is lowest in the list ends 29 meV per Cr above this one. The list leaves out further states, from −45 up."]}}